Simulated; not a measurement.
{"formula": "WMoGe4", "space_group": "P4/mmm", "property": "orbital make-up of the electronic states", "method": {"name": "r²SCAN, with Löwdin's projections of the states", "program": "our DFT code", "known_error": "In our tests on 61 crystals, our DFT code and VASP agreed within 0.05 eV on a centre and 1 point on a share nine times in ten, but another choice of orbitals often changes a share by 10 to 60% of itself, and typically moves a centre by 0.1 eV, or by 0.3 for an early metal's d and 0.7 for a metal's p."}, "notes": ["Our DFT code projects the states on free atoms' orbitals, made orthogonal by Löwdin's method, and our own script averages over energy, so counts and shares are approximate.", "A shell's centre is the mean energy of the middle 80% of its filled states, over all its element's atoms, and its marks are the means around their 10% and 90% points. Its count includes its share of the bonds, so a formally empty shell has one too.", "Energies are from the Fermi level, and states are counted down to −17 eV. A shell may have gaps between its marks, so its centre is a mean and needn't be a level. Weight in a distant band can pull a mark far out, and the centre too.", "Densities of states are of both spins, and are converged to about 5%, except beside narrow peaks and in dips. Those at the Fermi level are averaged over about 0.1 eV, so beside a steep edge they take in its tail.", "The rest of the states lies in shells that aren't named, such as most elements' outer s, or in no orbital, as between the atoms. Most metals' empty p shells aren't projected on, so their neighbours' counts and shares take in part of that weight.", "These states are calculated without spin–orbit coupling, which would split W 5d."], "structure": {"cell": {"a": 3.321, "c": 8.186}, "sites": [["W", "1a", 0, 0, 0], ["Mo", "1d", 0.5, 0.5, 0.5], ["Ge", "2g", 0, 0, 0.3384], ["Ge", "2h", 0.5, 0.5, 0.1625]], "relaxed_in": "r²SCAN", "starting_structure": "a guess, made by putting other elements into another crystal's structure, and relaxing or resizing it with learned potentials"}, "values": {"filled_shells": {"W 5d": {"electrons_per_atom": 5.3, "centre_eV": -2.88, "lower_mark_eV": -7.5, "upper_mark_eV": -0.8}, "Mo 4d": {"electrons_per_atom": 5.6, "centre_eV": -2.69, "lower_mark_eV": -7.0, "upper_mark_eV": -0.8}, "Ge 4s": {"electrons_per_atom": 1.3, "centre_eV": -9.13, "lower_mark_eV": -12.6, "upper_mark_eV": -3.5}, "Ge 4p": {"electrons_per_atom": 2.6, "centre_eV": -4.58, "lower_mark_eV": -10.2, "upper_mark_eV": -1.8}}, "states_at_the_fermi_level_per_eV_per_atom": 0.17, "mean_states_per_eV_per_atom_in_ranges_from_the_fermi_level": {"−1.5 to 0 eV": 0.3, "−0.3 to 0 eV": 0.2, "0 to 0.3 eV": 0.17, "0 to 1.5 eV": 0.32}, "shares_at_the_fermi_level_percent": {"Mo 4d": 40, "W 5d": 30, "Ge 4p": 21, "Ge 4s": 8, "the rest": 2}, "states_at_the_fermi_level_per_eV_per_atom_of_its_element": {"W 5d": 0.3, "Mo 4d": 0.4, "Ge 4s": 0.019, "Ge 4p": 0.052}}, "ground_state": {"method": "r²SCAN", "program": "our DFT code", "energy_above_hull_meV_per_atom": 86, "magnetic_order": "none"}, "notes_on_the_results": {"notes": ["Within 1.5 eV of the Fermi level the density of states, per eV and atom and averaged over about 0.1 eV, is highest (0.63) at the upper end of that range. Within 1.5 eV of the Fermi level it is lowest (0.15) at +0.05 eV."]}, "run_times": {"this_property": ["Our DFT code, r²SCAN single point with density of states (6 atoms, 605 k-points, 3,200-point k-mesh for the density of states): 34 s on 4 vCPUs (AMD EPYC)."]}}